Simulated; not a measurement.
{"formula": "BaCaZnSb2", "space_group": "Cmc2_1", "property": "lattice thermal conductivity", "of": {"temperature_K": 300}, "method": {"name": "the phonons' Boltzmann equation with three-phonon, four-phonon and isotope scattering, and wave-like tunnelling between branches, on forces from r²SCAN+rVV10", "program": "The DFT code, phono3py 4.13 and FourPhonon 1.3, with our own scripts for the force constants", "known_error": "In our test of r²SCAN near 300 K on 44 crystals that are bonded in three dimensions, it lay typically 13% above single crystals' measured values and 50% above polycrystals', and one in ten was off by a factor of 2."}, "notes": ["The crystal is taken as perfectly ordered, and any mixing of its elements on one kind of site, as in a solid solution, would usually lower the conductivity, and greatly if their masses differ widely.", "The conductivity is a mean over directions, for the perfect lattice as it is at 0 K, whether or not that survives to this temperature.", "The force constants were fitted to the forces in 142 randomly displaced supercells, with Born charges found by perturbation theory with r²SCAN.", "The strongest bonds set the cubic forces' share, which says little of a loosely held atom.", "The carriers' medians are weighted by the heat that each mode carries, and that of the free path needn't be the product of the other two. These medians follow whichever modes still carry the heat, so more scattering can raise them.", "Branches are counted from the lowest at each wavevector.", "The phonons' mesh has 810 wavevectors, and a listed mode's share of the heat is that of all its equivalent wavevectors together. The modes nearest Γ also stand for the longer waves that the mesh misses, so their shares, and those of the lowest frequencies, depend on the mesh.", "Tunnelling between branches is in the conductivity, and is left out of the shares of the heat and of the medians.", "An element's sites are numbered in the order in which the structure lists them.", "Wavevectors q are in the reciprocal axes of the conventional cell. After ≡ comes the shortest equivalent one.", "The values leave out spin–orbit coupling.", "The remaining notes are on the crystal's structure and ground state.", "With spin–orbit coupling a gap in r²SCAN+rVV10 is usually too narrow, so it needn't be nearer the real one than the gap without."], "caution": "The crystal's structure or ground state is in some doubt; see the notes after the results.", "values": {"conductivity_W_per_m_K": 1.9, "conductivity_by_axis_W_per_m_K": {"a": 2.5, "b": 1.8, "c": 1.5}, "isotopically_pure_conductivity_W_per_m_K": 2.0, "conductivity_in_100_nm_grains_W_per_m_K": 1.5, "conductivity_by_axis_within_one_100_nm_grain_W_per_m_K": {"a": 1.9, "b": 1.3, "c": 1.2}, "frequency_below_which_heat_is_carried_in_100_nm_grains_cm-1": {"50%": 56, "90%": 125}, "percent_of_heat_by_the_lowest_three_branches_in_100_nm_grains": 49, "lattice_thermal_diffusivity_mm2_per_s": 1.5, "isochoric_heat_capacity_MJ_per_m3_K": 1.29, "heat_carriers": {"median_free_path_nm": 18, "median_speed_km_per_s": 1.7, "median_lifetime_ps": 9.7, "percent_of_heat_capacity_that_carries_half_the_heat": 1.8}, "frequency_below_which_heat_is_carried_cm-1": {"50%": 43, "90%": 110}, "percent_of_heat_by_frequency_cm-1": {"0 to 20": 19, "20 to 40": 28, "40 to 60": 18, "60 to 80": 15, "80 to 100": 7, "100 to 120": 5, "120 to 140": 2, "140 to 160": 1, "over 160": 5}, "percent_of_heat_by_branch": {"1": 16, "2": 19, "3": 24, "4": 7, "5": 3, "6": 4, "7 to 30": 26}, "modes_that_carry_the_most_heat": [{"branch": 3, "at": "q = (1/15, 0, 0)", "equivalent_wavevectors": 2, "frequency_cm-1": 20, "speed_km_per_s": 4.0, "lifetime_ps": 88, "percent_of_heat": 4.1}, {"branch": 3, "at": "q = (1/15, 1/3, 1/9)", "equivalent_wavevectors": 8, "frequency_cm-1": 36, "speed_km_per_s": 3.9, "lifetime_ps": 14, "percent_of_heat": 2.1}, {"branch": 3, "at": "q = (0, 1/3, 1/9)", "equivalent_wavevectors": 4, "frequency_cm-1": 27, "speed_km_per_s": 3.3, "lifetime_ps": 29, "percent_of_heat": 2.0}, {"branch": 3, "at": "q = (1/15, 0, 1/9)", "equivalent_wavevectors": 4, "frequency_cm-1": 26, "speed_km_per_s": 3.6, "lifetime_ps": 27, "percent_of_heat": 1.9}, {"branch": 3, "at": "q = (0, 0, 1/9)", "equivalent_wavevectors": 2, "frequency_cm-1": 18, "speed_km_per_s": 3.3, "lifetime_ps": 50, "percent_of_heat": 1.7}, {"branch": 1, "at": "q = (1/15, 0, 0)", "equivalent_wavevectors": 2, "frequency_cm-1": 11, "speed_km_per_s": 2.2, "lifetime_ps": 110, "percent_of_heat": 1.6}, {"branch": 1, "at": "q = (1/15, 1/3, 1/9)", "equivalent_wavevectors": 8, "frequency_cm-1": 19, "speed_km_per_s": 2.1, "lifetime_ps": 34, "percent_of_heat": 1.6}, {"branch": 2, "at": "q = (0, 0, 1/9)", "equivalent_wavevectors": 2, "frequency_cm-1": 12, "speed_km_per_s": 2.3, "lifetime_ps": 100, "percent_of_heat": 1.6}], "heat_capacity_weighted_anharmonic_linewidth_percent_of_frequency": 1.6, "cubic_forces_at_classical_thermal_displacements_percent_of_harmonic": 20, "four_phonon_percent_of_heat_carrying_phonons_scattering": 10, "tunnelling_percent_of_conductivity": 6}, "structure": {"cell": {"a": 4.639, "b": 18.239, "c": 7.35}, "sites": [["Ba", "4a", 0, 0.2018, 0], ["Ca", "4a", 0, 0.0165, 0.2797], ["Zn", "4a", 0, 0.4121, 0.1242], ["Sb", "4a", 0, 0.1572, 0.5261], ["Sb", "4a", 0, 0.4409, 0.5009]], "relaxed_in": "r²SCAN+rVV10", "starting_structure": "a guess, made by putting other elements into another crystal's structure, and relaxing or resizing it with learned potentials"}, "ground_state": {"method": "r²SCAN+rVV10", "program": "dft", "energy_above_hull_meV_per_atom": 0, "magnetic_order": "none"}, "notes_on_the_results": {"notes": ["The conductivity would be 11% higher without four-phonon scattering, and 1% lower in the relaxation-time approximation.", "Our own correction for the longest sound waves, which phono3py's mesh samples poorly, gives 10% of the conductivity.", "The grains' walls are taken to scatter every phonon. The conductivity in grains includes 0.11 W/(m K) of tunnelling, which was calculated again with the walls' scattering added to the modes' widths. The values by axis within one grain include tunnelling.", "Tunnelling isn't calculated again for the mean values without four-phonon scattering and with one isotope of each element, but is held at 0.11 W/(m K).", "By the fitted force constants, the lowest optical mode at Γ is 52 cm⁻¹, moving the atoms mostly along c, with 63% of its kinetic energy on Ba, 18% on Sb (17% on Sb2) and 16% on Zn; and the lowest mode of the waves that double the cell, at the zone-boundary point q = (1, 0, 0) ≡ (0, 1, 0), is 25 cm⁻¹, moving the atoms mostly along c, with 61% of its kinetic energy on Sb (37% on Sb2 and 25% on Sb1), 22% on Zn and 11% on Ca. Under 40 cm⁻¹ the fit can be off by tens of cm⁻¹, and can hide a weak instability. A mode can be low because its atoms are heavy, so these shares needn't show which atom is held most loosely.", "A separate calculation of its harmonic spectrum, by frozen waves, found no imaginary mode at its own wavevectors.", "The remaining notes are on the crystal's structure and ground state.", "In r²SCAN+rVV10, a gap as narrow as this crystal's is often half the real one, or less."]}, "run_times": {"this_property": ["Drawing of randomly displaced supercells: 1 s on 4 vCPUs (AMD EPYC).", "r²SCAN+rVV10 single point, 146 runs: from 10 s (30 atoms, 18 k-points) to 78 s (50 atoms, 40 k-points) on 16 vCPUs (AMD EPYC), summing to 64 min.", "r²SCAN DFPT permittivity and Born charges with their ground state (10 atoms, 120 k-points, further k-points of its own for the field's response): 79 s on 16 vCPUs (AMD EPYC).", "phono3py and FourPhonon, phonon Boltzmann transport with three-phonon scattering and randomly sampled four-phonon processes, after a fit of force constants to given forces (10 atoms, 810 three-phonon q-points): 3.7 min on 16 vCPUs (AMD EPYC).", "Together these used 18 vCPU-hours."]}}